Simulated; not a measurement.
{"formula": "ZrPd4Pt", "space_group": "Cmmm", "property": "Bader charges", "method": {"name": "r²SCAN, with Bader's analysis of the density", "program": "our DFT code", "known_error": "In our tests on over 100 crystals, our DFT code's and VASP's mean charges of an element differed by 0.01 e in the median, and by about 0.3 e at most, in perchlorates, where our DFT code's match a calculation with all the electrons."}, "notes": ["A Bader charge is not an oxidation state: in a salt it's usually smaller, and in an alloy it also counts how the atoms share the space.", "Our own script averages the atoms' charges, and gives any maximum of the density on a bond between two like atoms of a non-metal or metalloid to those atoms.", "Electrons between the atoms, as in an electride, count as an atom's unless the density has a maximum there.", "The values leave out spin–orbit coupling."], "structure": {"cell": {"a": 3.995, "b": 11.786, "c": 4.018}, "sites": [["Zr", "2a", 0, 0, 0], ["Pd", "4i", 0, 0.3356, 0], ["Pd", "4j", 0, 0.1678, 0.5], ["Pt", "2c", 0.5, 0, 0.5]], "relaxed_in": "r²SCAN", "starting_structure": "a guess, made by putting other elements into another crystal's structure, and relaxing or resizing it with learned potentials"}, "values": {"mean_charges_e": {"Zr": 1.88, "Pd": -0.27, "Pt": -0.79}, "mean_basin_volumes_Å3": {"Zr": 11.9, "Pd": 16.0, "Pt": 18.6}}, "ground_state": {"method": "r²SCAN", "program": "our DFT code", "energy_above_hull_meV_per_atom": 0, "magnetic_order": "none"}, "run_times": {"this_property": ["Our DFT code, r²SCAN single point with Bader charges (6 atoms, 900 k-points): 27 s on 4 vCPUs (AMD EPYC)."]}}